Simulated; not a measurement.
{"solid": "ZrC", "about": "A crystal that was calculated as a possible film or rival in conductors' atomic layer deposition. It may be unstable, or no solid at these temperatures. It was relaxed from a database's structure, with no shaking. No other forms were searched, so this needn't be the lowest or the usual one.", "method": "Plane-wave PAW DFT, with no Hubbard U or spin–orbit coupling. rev-vdW-DF2 made the structures, and the other functionals are single points on those. Each energy had a search for lower electronic states, and is extrapolated to no smearing. optB88-vdW is close kin to rev-vdW-DF2, so their agreement shows little, and RPBE has no dispersion, which leaves layered and molecular crystals strained or unbound. Every functional's thermal terms come from rev-vdW-DF2's harmonic phonons (by phonopy), at a fixed volume, with no electronic, magnetic or configurational entropy. Melting, sublimation and other changes of phase are ignored.", "lab_check": "This sort of solid hasn't been checked against measurements here.", "formation_in_eV_an_atom": {"from": "solid Zr and graphite", "static_energy": {"rev-vdW-DF2": -0.955, "r²SCAN+rVV10": -1.039, "optB88-vdW": -0.966, "RPBE": -0.839}, "agreement_on_that": "The methods agree on the sign, and range over 0.20 eV an atom, or 21% of their mean.", "enthalpy_at_298_K": {"rev-vdW-DF2": -0.986, "r²SCAN+rVV10": -1.07, "optB88-vdW": -0.997, "RPBE": -0.87}, "free_energy_at_200_°C": {"rev-vdW-DF2": -0.959, "r²SCAN+rVV10": -1.043, "optB88-vdW": -0.97, "RPBE": -0.844}, "free_energy_at_300_°C": {"rev-vdW-DF2": -0.955, "r²SCAN+rVV10": -1.039, "optB88-vdW": -0.966, "RPBE": -0.839}, "free_energy_at_400_°C": {"rev-vdW-DF2": -0.951, "r²SCAN+rVV10": -1.035, "optB88-vdW": -0.962, "RPBE": -0.835}}, "in_rev-vdW-DF2": {"space_group": "Fm-3m (225)", "volume_in_Å³_an_atom": 12.94, "shortest_distances_in_Å": {"C–C": 3.321, "C–Zr": 2.348, "Zr–Zr": 3.321}, "structure": {"cell": {"a_Å": 3.321, "b_Å": 3.321, "c_Å": 3.321, "alpha": 60.0, "beta": 60.0, "gamma": 60.0}, "fractional_positions": "Zr 0.0000 0.0000 0.0000; C 0.5000 0.5000 0.5000"}, "phonons": {"atoms_in_the_supercell": 32, "highest_in_cm⁻¹_with_no_LO–TO_splitting": 682, "zero_point_energy_in_eV_an_atom": 0.069, "entropy_at_298_K_in_J/K_a_mole_of_formula_units": 33.8}}, "run_times": ["rev-vdW-DF2 relaxation of a crystal (2 atoms): 12 s on 16 vCPUs (Intel Xeon).", "rev-vdW-DF2 single point, with a search for lower electronic states (2 atoms): 7 s on 16 vCPUs (AMD EPYC).", "r²SCAN+rVV10 single point, with a search for lower electronic states (2 atoms): 10 s on 16 vCPUs (AMD EPYC).", "optB88-vdW single point, with a search for lower electronic states (2 atoms): 17 s on 16 vCPUs (AMD EPYC).", "RPBE single point, with a search for lower electronic states (2 atoms): 11 s on 16 vCPUs (Intel Xeon).", "rev-vdW-DF2 forces for phonopy's finite displacements, in the DFT code (32 atoms): 30 s on 16 vCPUs (AMD EPYC)."]}